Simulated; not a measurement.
{"formula": "Ca2TiO4", "space_group": "P2_1/c", "property": "orbital make-up of the electronic states", "method": {"name": "r²SCAN, with Löwdin's projections of the states", "program": "our DFT code", "known_error": "In our tests on 61 crystals, our DFT code and VASP agreed within 0.05 eV on a centre and 1 point on a share nine times in ten, but another choice of orbitals often changes a share by 10 to 60% of itself, and typically moves a centre by 0.1 eV, or by 0.3 for an early metal's d and 0.7 for a metal's p."}, "notes": ["Our DFT code projects the states on free atoms' orbitals, made orthogonal by Löwdin's method, and our own script averages over energy, so counts and shares are approximate.", "A shell's centre is the mean energy of the middle 80% of its filled states, over all its element's atoms, and its marks are the means around their 10% and 90% points. Its count includes its share of the bonds, so a formally empty shell has one too.", "What a shell has below the lowest energy that is counted, as in the 2s bands of N, O and F, is left out, so its count can be short.", "Energies are from the valence-band top, and states are counted down to −12 eV. A shell may have gaps between its marks, so its centre is a mean and needn't be a level. Weight in a distant band can pull a mark far out, and the centre too.", "The shares of the highest filled and the lowest empty state are means over any states that are degenerate with them. Those within 0.3 eV can differ, since a flatter band nearby can outweigh that state.", "The rest of the states lies in shells that aren't named, such as most elements' outer s, or in no orbital, as between the atoms. Most metals' empty p shells aren't projected on, so their neighbours' counts and shares take in part of that weight.", "The empty d shell of Ca is projected on for the shares, and not for the counts.", "The d shell of Ca is wide enough to take in part of the neighbours' states, so its weight in the filled states can be too high.", "The remaining notes are on the crystal's structure and ground state.", "In a wide-gap oxide of Ti, V, Nb, Ta, Mo or W, the gap in r²SCAN is typically 0 to 15% below the measured edge of absorption, by our tests."], "caution": "The crystal's structure or ground state is in some doubt; see the notes after the results.", "structure": {"cell": {"a": 5.756, "b": 6.976, "c": 10.414, "beta": 115.22}, "sites": [["Ca", "4e", -0.0027, 0.0049, 0.2922], ["Ca", "4e", 0.27, 0.1532, 0.061], ["Ti", "4e", 0.3678, 0.718, 0.0821], ["O", "4e", 0.1402, 0.6552, 0.6331], ["O", "4e", 0.2589, 0.0232, 0.5431], ["O", "4e", 0.2949, 0.2375, 0.2881], ["O", "4e", 0.3093, 0.6528, 0.4198]], "relaxed_in": "r²SCAN", "starting_structure": "a guess, made by putting other elements into another crystal's structure, and relaxing or resizing it with learned potentials"}, "values": {"filled_shells": {"Ti 3d": {"electrons_per_atom": 2.1, "centre_eV": -2.28, "lower_mark_eV": -2.9, "upper_mark_eV": -1.4}, "O 2p": {"electrons_per_atom": 5.1, "centre_eV": -1.6, "lower_mark_eV": -2.7, "upper_mark_eV": -0.4}}, "shares_within_0.3_eV_of_the_valence_band_top_percent": {"O 2p": 94, "Ca 3d": 3, "Ti 3d": 2, "the rest": 2}, "shares_within_0.3_eV_of_the_conduction_band_bottom_percent": {"Ti 3d": 63, "Ca 3d": 19, "O 2p": 12, "the rest": 6}, "shares_of_the_highest_filled_state_percent": {"O 2p": 95, "Ti 3d": 2, "Ca 3d": 1, "the rest": 1}, "shares_of_the_lowest_empty_state_percent": {"Ti 3d": 61, "Ca 3d": 25, "O 2p": 10, "the rest": 4}}, "ground_state": {"method": "r²SCAN", "program": "our DFT code", "energy_above_hull_meV_per_atom": 54, "magnetic_order": "none"}, "notes_on_the_results": {"notes": ["The remaining notes are on the crystal's structure and ground state.", "The crystal lies 54 meV per atom above another structure of this formula, one built by analogy with a form of Ca₂GeO₄, in space group Pnma."]}, "run_times": {"this_property": ["Our DFT code, r²SCAN single point with density of states, 2 runs (28 atoms, 60 k-points, 480-point k-mesh for the density of states): 69 to 71 s each on 16 vCPUs (AMD EPYC).", "Of these, the runs added for the analysis of the shells (methods run: r²SCAN) used 18 vCPU-minutes.", "Of these, the runs added for the analysis of the band edges (methods run: r²SCAN) used 19 vCPU-minutes.", "A calculation may also rest on runs that weren't added for it."]}}